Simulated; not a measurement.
{"formula": "Y4Pt3Sn", "space_group": "Pmm2", "property": "Bader charges", "method": {"name": "r²SCAN, with Bader's analysis of the density", "program": "our DFT code", "known_error": "In our tests on over 100 crystals, our DFT code's and VASP's mean charges of an element differed by 0.01 e in the median, and by about 0.3 e at most, in perchlorates, where our DFT code's match a calculation with all the electrons."}, "notes": ["Sites are numbered by element in the order of the structure's list, and are given only where an element's atoms differ by 0.05 e or more.", "A Bader charge is not an oxidation state: in a salt it's usually smaller, and in an alloy it also counts how the atoms share the space.", "Our own script averages the atoms' charges, and gives any maximum of the density on a bond between two like atoms of a non-metal or metalloid to those atoms.", "Electrons between the atoms, as in an electride, count as an atom's unless the density has a maximum there.", "The values leave out spin–orbit coupling."], "values": {"mean_charges_e": {"Y": 1.71, "Pt": -1.85, "Sn": -1.31}, "charges_of_unlike_sites_e": {"Y1": 1.62, "Y2": 1.74, "Y3": 1.76, "Y4": 1.74, "Pt1": -1.8, "Pt2": -1.8, "Pt3": -1.96}, "mean_basin_volumes_Å3": {"Y": 15.8, "Pt": 30.8, "Sn": 32.0}}, "structure": {"cell": {"a": 3.89, "b": 4.472, "c": 10.779}, "sites": [["Y", "1a", 0, 0, 0], ["Y", "1b", 0, 0.5, 0.3008], ["Y", "1c", 0.5, 0, 0.5095], ["Y", "1d", 0.5, 0.5, 0.7724], ["Pt", "1a", 0, 0, 0.7323], ["Pt", "1b", 0, 0.5, 0.5642], ["Pt", "1c", 0.5, 0, 0.2375], ["Sn", "1d", 0.5, 0.5, 0.0685]], "relaxed_in": "r²SCAN", "starting_structure": "a guess, made by putting other elements into a known structure and scaling its cell"}, "ground_state": {"method": "r²SCAN", "program": "our DFT code", "energy_above_hull_meV_per_atom": 49, "magnetic_order": "none"}, "run_times": {"this_property": ["Our DFT code, r²SCAN single point with Bader charges (8 atoms, 480 k-points): 54 s on 4 vCPUs (AMD EPYC)."]}}